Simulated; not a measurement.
{"reaction": "Pt(acac)2 + SiCl4 → Pt(acac)Cl + SiCl3OC(CH3)(CHC(CH3)(O))", "what": "Exchange of ligands in the gas: acac on Pt changes places with Cl on the Si of SiCl4.", "abbreviations": {"acac": "acetylacetonate, C5H7O2"}, "about": "One reaction of two uncharged molecules in the gas. The first is a precursor for atomic layer or chemical vapour deposition, a fragment of one or the product of its earlier exchanges, and the other a co-reactant, etchant, by-product or radical that it may meet. Such reactions run where doses overlap, and are only analogues of those on a surface. The reaction was listed by rule, so the same pair may react faster in another way, and its molecules may never have been made. Each is taken as a monomer, though some, such as BH3 and many of Al's, dimerise. Formulas show which atoms are joined, and no multiple bonds.", "method": {"program": "PySCF 2.15.1, in Gaussian basis sets with density fitting. Elements beyond Kr have scalar-relativistic core potentials, and lighter ones no relativity.", "search": "The learned potential OrbMol-v2 searched each molecule's shapes, conformers and spins. It sought the path from random guesses with the bonds half made, and by drawing the free molecules together, and followed each saddle down on both sides. Isomers of one complex are taken to interconvert freely.", "structures": "The lowest few forms of each molecule and the lowest path's saddles were relaxed in ωB97X-D3(BJ), in def2-TZVP with def2-SVP on C and H. So were that path's intermediates, and the reactants' complex and the deepest one where the potential binds them by over 34 kJ/mol, in one whole spin. That functional also gave the harmonic vibrations (by finite differences), the dipoles, the Mayer bond orders and the Hirshfeld charges, whose free atoms are spherical, spin-restricted Hartree–Fock ones.", "energies": "Single points on those structures in def2-TZVPD, with no counterpoise correction. ωB97M-V is the main method, and each molecule has the spin that is lowest in it. Open shells are unrestricted, and so is a singlet saddle, pair's complex or molecule with a partly filled d shell, where ωB97X-D3(BJ) finds that lower. Those states were tested for stability only in that functional, from which the others start. The d⁰ molecules of Cr, Ru and Os were tested too, unless a doubt says otherwise, but are taken as open shells only where all four functionals prefer that by 8 kJ/mol or more, since exact exchange favours it. Other singlet molecules are restricted and untested. r²SCAN has no exact exchange, and usually puts barriers too low. Spin–orbit coupling is left out, but for the levels of free O, OH and halogen atoms, which are from separate first-order PBE0 runs in our DFT code.", "thermal_terms": "Ideal gases at 1 bar, of rigid rotors with unscaled harmonic vibrations, each in one conformer. The entropy of modes under about 100 cm⁻¹ is damped by Grimme's formula. All the methods share these terms.", "rates": "Transition-state theory from the free reactants over each saddle, with Eckart's tunnelling. That is in series with their meeting, as hard spheres 5 Å across, and with the products' parting, by detailed balance with such a meeting (or for a single product, with its falling apart at kT/h). They're forward rates, in the limit of high pressure, with any complex in a steady state. An error of 10 kJ/mol changes one eightfold at 300 °C. The shared entropies' error can be tenfold too, and isn't in the spread."}, "known_errors": ["Against measurements on small molecules, ωB97M-V missed three of our five marks. Its reaction enthalpies are off by 7 kJ/mol on average (8%) in 27 cases with no transition metal, which passed, and by 20 (24%) in 14 with one, which missed. Its 16 rates of abstraction are off threefold on average, which passed. Its 12 other rates are off twentyfold, and their changes between like cases by 106%, which missed. The worst are its only two of transition metals: Ti(NMe2)4 with NH3 is ten million times too slow, for no known reason, and Fe(CO)4 with H2, which changes spin, 20,000 times too fast. Its 20 activation energies are off by 7 kJ/mol (42%), which missed. In that order CCSD(T), which lacks that Ti case, is off by 6%, 16%, elevenfold, eightfold and 21%. Four more cases have no calculated rate. Nearly all the rates are of silanes and germanes, and none is of Mo, W, Ru, Rh or Ir, nor of an exchange between centres, a silylation, an addition to an oxo or a transfer of O.", "In 47 random cases with a rate, most of them small, a separate search from other random starts gave one over ten times higher in 1 (2%), by 300,000 times, and over ten times lower in 2.", "DFT refines only the potential's lowest saddle for a stage, unless that fails. "], "molecules": {"Pt(acac)2": {"spin": "singlet", "reacting_bonds": ["Pt–O 1.99 Å, order 0.60; summed over that group's 2 donor atoms, 1.21"], "charges_e": ["Pt +0.34"], "dipole_D": 0.0, "symmetry_number": 4}, "SiCl4": {"spin": "singlet", "reacting_bonds": ["Si–Cl 2.02 Å, order 1.25"], "charges_e": ["Si +0.34"], "dipole_D": 0.01, "symmetry_number": 12}, "Pt(acac)Cl": {"spin": "singlet", "reacting_bonds": ["Pt–Cl 2.22 Å, order 0.96"], "charges_e": ["Pt +0.23"], "dipole_D": 5.16, "symmetry_number": 1}, "SiCl3OC(CH3)(CHC(CH3)(O))": {"spin": "singlet", "reacting_bonds": ["Si–O 1.72 Å, order 0.93; summed over that group's 2 donor atoms, 1.65"], "charges_e": ["Si +0.38"], "dipole_D": 8.16, "symmetry_number": 1}}, "reaction_enthalpy_at_298_K_kJ_mol": {"ωB97M-V": 124.1, "PW6B95-D3(BJ)": 127.2, "PBE0-D3(BJ)": 135.5, "r²SCAN-D4": 153.3, "range": "29.2 kJ/mol, 22% of their mean size", "signs": "agree"}, "of_which_zero_point_kJ_mol": -6.6, "reaction_entropy_at_298_K_J_mol_K": 65.9, "ωB97M-V_reaction_free_energy_at_1_bar_kJ_mol": {"100 °C": 99.9, "200 °C": 93.7, "300 °C": 87.6, "400 °C": 81.4}, "paths": [{"whole_spin": "singlet", "tries": 232, "path": "The lowest found. A lower one may exist.", "stages": [{"saddle_between": "the reactants' complex and an intermediate with both the old and the new bonds, by descents on the potential, whose saddle is like this one", "imaginary_mode_cm-1": "148i", "enthalpy_over_the_free_reactants_at_298_K_kJ_mol": {"ωB97M-V": 112.5, "PW6B95-D3(BJ)": 114.8, "PBE0-D3(BJ)": 121.6, "r²SCAN-D4": 125.3, "range": "12.8 kJ/mol, 11% of their mean size", "signs": "agree"}, "of_which_zero_point_kJ_mol": 1.1, "entropy_at_298_K_J_mol_K": -175.2, "parting": ["Pt–O 2.02 Å, order 0.51; summed over that group's 2 donor atoms, 0.60", "Si–Cl 2.11 Å, order 0.97"], "forming": ["Pt–Cl 2.71 Å, order 0.27", "Si–O 1.86 Å, order 0.66"], "charge_on_the_first_reactants_atoms_e": 0.28, "structure_Å": "Pt 0.00 0.00 0.00; C 0.49 -0.54 4.39; H 0.52 -1.49 4.93; H 1.16 0.18 4.89; H -0.52 -0.12 4.43; C 0.87 -0.72 2.95; O 0.97 0.34 2.18; C 1.10 -1.98 2.44; H 1.10 -2.81 3.14; C 1.49 -2.28 1.09; C 2.25 -3.55 0.84; H 2.14 -3.86 -0.20; H 3.32 -3.36 1.05; H 1.92 -4.35 1.52; O 1.27 -1.57 0.08; C -3.12 2.82 -0.52; H -3.27 3.02 0.55; H -4.09 2.78 -1.03; H -2.52 3.64 -0.93; C -2.34 1.54 -0.66; O -1.24 1.53 -0.03; C -2.85 0.48 -1.44; H -3.82 0.64 -1.92; C -2.23 -0.76 -1.65; C -2.90 -1.80 -2.52; H -3.05 -2.71 -1.93; H -2.23 -2.05 -3.36; H -3.86 -1.45 -2.92; O -1.11 -1.14 -1.17; Cl -0.20 2.56 3.32; Si 1.61 2.07 2.44; Cl 1.78 2.01 0.34; Cl 3.20 1.30 3.54; Cl 2.34 4.06 2.51"}, {"saddle_between": "an intermediate with both the old and the new bonds and the products' complex, by descents on the potential, whose saddle is like this one", "imaginary_mode_cm-1": "26i", "enthalpy_over_the_free_reactants_at_298_K_kJ_mol": {"ωB97M-V": 68.6, "PW6B95-D3(BJ)": 68.3, "PBE0-D3(BJ)": 71.4, "r²SCAN-D4": 76.6, "range": "8.3 kJ/mol, 12% of their mean size", "signs": "agree"}, "of_which_zero_point_kJ_mol": 1.7, "entropy_at_298_K_J_mol_K": -178.2, "parting": ["Pt–O 2.03 Å, order 0.49", "Si–Cl 2.25 Å, order 0.81"], "forming": ["Pt–Cl 2.31 Å, order 0.58", "Si–O 1.74 Å, order 0.89"], "charge_on_the_first_reactants_atoms_e": 0.19, "structure_Å": "Pt 0.00 0.00 0.00; C 3.40 2.29 1.12; H 4.44 2.02 1.35; H 3.38 2.99 0.27; H 2.97 2.81 1.99; C 2.55 1.08 0.80; O 1.34 1.37 0.51; C 3.12 -0.20 0.84; H 4.17 -0.27 1.10; C 2.44 -1.41 0.58; C 3.18 -2.72 0.67; H 3.12 -3.22 -0.31; H 4.24 -2.58 0.95; H 2.68 -3.36 1.41; O 1.21 -1.53 0.27; C -1.77 3.83 -0.61; H -2.87 3.76 -0.71; H -1.42 4.65 -1.24; H -1.54 4.01 0.45; C -1.19 2.50 -1.04; O -1.26 1.58 -0.18; C -0.66 2.39 -2.36; H -0.39 3.31 -2.87; C -0.63 1.22 -3.10; C -0.06 1.19 -4.49; H 0.77 0.47 -4.52; H 0.31 2.18 -4.78; H -0.82 0.84 -5.20; O -1.15 0.14 -2.59; Cl 0.58 -2.02 -3.34; Si -1.38 -1.55 -2.89; Cl -2.58 -1.11 -4.54; Cl -1.58 -1.56 -0.65; Cl -2.15 -3.52 -2.78"}], "lowest_complexes_found": [{"what": "the products' complex", "enthalpy_over_the_free_reactants_at_298_K_kJ_mol": {"ωB97M-V": -26.2, "PW6B95-D3(BJ)": -29.9, "PBE0-D3(BJ)": -24.1, "r²SCAN-D4": -14.1, "range": "15.8 kJ/mol, 67% of their mean size", "signs": "agree"}, "entropy_at_298_K_J_mol_K": -165.5, "parting": ["Pt–O 3.37 Å, order 0.00", "Si–Cl 2.45 Å, order 0.56"], "forming": ["Pt–Cl 2.29 Å, order 0.64", "Si–O 1.77 Å, order 0.86; summed over that group's 2 donor atoms, 1.69"], "other_bonds_between_the_two": ["Pt–Cl 2.29 Å, order 0.63"], "charge_on_the_first_reactants_atoms_e": 0.28}, {"what": "an intermediate with both the old and the new bonds", "enthalpy_over_the_free_reactants_at_298_K_kJ_mol": {"ωB97M-V": 30.0, "PBE0-D3(BJ)": 38.8, "r²SCAN-D4": 47.3, "range": "17.3 kJ/mol, 45% of their mean size", "signs": "agree"}, "entropy_at_298_K_J_mol_K": -176.9, "parting": ["Pt–O 2.07 Å, order 0.38", "Si–Cl 2.32 Å, order 0.68"], "forming": ["Pt–Cl 2.29 Å, order 0.66", "Si–O 1.78 Å, order 0.83; summed over that group's 2 donor atoms, 1.30"], "charge_on_the_first_reactants_atoms_e": 0.41}]}], "rates": {"°C": [100, 200, 300, 400], "log10_rate_constant_cm3_per_molecule_and_s": {"ωB97M-V": [-31.4, -28.0, -25.8, -24.2], "PW6B95-D3(BJ)": [-31.7, -28.3, -26.0, -24.3], "PBE0-D3(BJ)": [-32.7, -29.0, -26.6, -24.9], "r²SCAN-D4": [-33.2, -29.4, -26.9, -25.2], "range": [1.8, 1.4, 1.1, 1.0]}, "ωB97M-V_log10_chance_per_collision": [-21.7, -18.4, -16.2, -14.6], "ωB97M-V_limited_at_300_°C_by": "a saddle", "ωB97M-V_tunnelling_factor_at_the_highest_saddle": [1.0, 1.0, 1.0, 1.0]}, "notes_on_the_results": {"doubts": ["A complex didn't converge in PW6B95-D3(BJ)."]}, "run_times": ["search over shapes, conformers and spins, with the learned potential OrbMol-v2 (29 atoms): 145 s on 16 vCPUs (AMD EPYC).", "ωB97X-D3(BJ) relaxations and vibrations, and single points in four functionals, in PySCF, 2 runs (18 to 29 atoms): 1,150 to 3,255 s each on 16 vCPUs (AMD EPYC).", "search over shapes, conformers and spins, with the learned potential OrbMol-v2, 3 runs (5 to 18 atoms): 10 to 119 s each on 4 vCPUs (AMD EPYC, Intel Xeon).", "ωB97X-D3(BJ) relaxations and vibrations, and single points in four functionals, in PySCF, 2 runs (5 to 16 atoms): 105 to 6,272 s each on 8 vCPUs (AMD EPYC).", "search for a reaction's path, with the learned potential OrbMol-v2, 2 runs (34 atoms): 3,199 to 3,392 s each on 16 vCPUs (AMD EPYC).", "ωB97X-D3(BJ) saddle search and vibrations, and single points in four functionals, in PySCF, 2 runs (34 atoms): 10,323 to 12,026 s each on 32 vCPUs (AMD EPYC).", "ωB97X-D3(BJ) relaxation of a complex, its vibrations, and single points in four functionals, in PySCF, 2 runs (34 atoms): 15,634 to 30,955 s each on 32 vCPUs (AMD EPYC, Intel Xeon)."]}